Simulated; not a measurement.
{"material": "C2/m Sc₂Si₂O₇(010) on Cmc2₁ K₂S₃(110)", "family": "junctions of semiconductors and insulators", "design": {"substrate": "K2S3", "film": "Sc2Si2O7", "fit": 1}, "method": "One abrupt interface between two stoichiometric slabs in vacuum, at 0 K, with the film strained to the substrate. Indices are on the axes of each space group's standard setting. Each crystal was relaxed beforehand in r²SCAN+rVV10 in VASP. The learned potential PET-MAD ranked its faces and endings, and with D3 chose the arrangement, and but for magnetic metals and some other magnets set the film's thinning and inner displacements and each slab's far face, which DFT holds as they are. r²SCAN+rVV10 in our DFT code (PAW, 480 eV, dipole correction) relaxed up to 6 Å on each side of the interface, and the same atoms of each slab alone, for up to three pairs of endings. The values are those of the pair with the highest work of separation less the cost of its two cuts, which is the potential's less what the bare slabs gain in DFT. Band edges are those of the unstrained bulk crystals in HSE06, plus any spin–orbit shift from r²SCAN in VASP, lined up by the atoms' potentials in each slab's middle, and followed to the interface along any field there.", "check_against_measurements": {"summary": "The valence offsets were compared with published measurements on 103 pairs, whatever face was measured, and the conduction offsets on 40, many of them derived from measured gaps. They were 0.91 and 0.93 eV off (root mean square). Half of the valence offsets were within 0.38 eV, but 19 missed by over 1 eV, and the worst by 3.9 eV. Sorted afterwards, those with a face that is said to be made neutral by a partly filled plane, or with a warning of a field, did no better than predicting no change, and those with a gap of over 6 eV were about 1.2 eV off. The work and the dipole are unchecked. About a fifth of the library was added after this comparison: most of its magnets, ordered alloys and semimetals, every crystal of over 24 atoms, and those with Pr, Nd or a noble gas.", "properties": {"valence offset": {"bar": "missed, with a mean error in a change of 0.92 eV, against a bar of 0.35 and 1.76 for predicting no change", "least_change_taken_as_resolved": "0.95 eV"}, "conduction offset": {"bar": "missed, with a mean error in a change of 0.70 eV, against a bar of 0.35 and 1.42 for predicting no change", "least_change_taken_as_resolved": "0.95 eV"}}}, "warnings": ["Nothing tests how far the two crystals would react in time, or whether this interface could be grown. Other faces, endings or oxygen contents can give very different values."], "caution": "Some of these results are doubtful; see the notes after them.", "substrate": {"formula": "K2S3", "space_group": "Cmc2_1", "lattice_lengths_A": [7.272, 9.871, 7.346], "face": "(110)", "cells_in_the_ending": 1, "outer_planes_before_relaxing": "KS, S at 1.3 Å, KS at 2.0 Å, KS at 3.0 Å", "on_the_relaxed_bare_face": "each element's outermost atom lies at a depth of 0.0 Å for S and 0.1 Å for K", "hse06_gap_eV": 2.37, "r2scan_rvv10_gap_without_spin_orbit_coupling_eV": 1.57, "spin_orbit_coupling_included": false, "bare_ionisation_energy_eV": 4.4, "bare_electron_affinity_eV": 2.03}, "film": {"formula": "Sc2Si2O7", "space_group": "C2/m", "lattice_lengths_A": [6.513, 8.496, 4.681], "face": "(010)", "cells_in_the_ending": 1, "outer_planes_before_relaxing": "ScO₂, Si₂O₃ at 1.6 Å, ScO₂ at 3.1 Å", "on_the_relaxed_bare_face": "each element's outermost atom lies at a depth of 0.0 Å for O, 0.1 Å for Sc and 1.4 Å for Si", "note": "The lattice lengths are the unstrained crystal's, and the bare levels the strained film's.", "hse06_gap_eV": 6.39, "r2scan_rvv10_gap_without_spin_orbit_coupling_eV": 4.94, "spin_orbit_coupling_included": false, "bare_ionisation_energy_eV": 7.44, "bare_electron_affinity_eV": 1.05}, "fit": "3 cells of Sc₂Si₂O₇(010) on 2 of K₂S₃(110), with [101] along [001], in 90.1 Å² and 245 atoms; the film is strained by +4.5% and −3.4% in the plane and −1.4% along its normal", "values": {"valence_offset_eV": -2.82, "conduction_offset_eV": 1.2, "work_of_separation_J_per_m2": 0.67, "shortest_distance_across_A": 2.53, "interface_dipole_eV": 0.22, "alignment": "straddling (type I), with the lower conduction edge in K₂S₃ and the higher valence edge in K₂S₃"}, "standard_errors": {}, "definitions": {"valence_offset_eV": "The film's valence edge less the substrate's.", "conduction_offset_eV": "The film's conduction edge less the substrate's.", "work_of_separation_J_per_m2": "The energy to part the interface into two relaxed slabs, with the film still strained.", "shortest_distance_across_A": "The shortest distance between an atom of the substrate and one of the film.", "interface_dipole_eV": "How far joining raises the film's levels against the substrate's, from where a common vacuum level puts them."}, "search": ["the learned potential PET-MAD, with D3's dispersion, relaxed 32 placings, and has a work of separation of 0.71 J/m² for this one", "K₂S₃ ends, before relaxing and in one cell of its face, in KS, S at 1.3 Å, KS at 2.0 Å, KS at 3.0 Å", "Sc₂Si₂O₇ ends, before relaxing and in one cell of its face, in ScO₂, Si₂O₃ at 1.6 Å, ScO₂ at 3.1 Å"], "other_endings": [], "bonding": "shortest distance across 2.53 Å (O–K, the film's atom first); contacts within 1.17 times their covalent radii and 0.7 Å of both atoms' shortest: O–K 7.8 per nm² at 2.53–3.11 Å, Sc–S 3.3 per nm² at 2.56–2.70 Å, Si–K 1.1 per nm² at 3.31 Å", "structure": {"cell_A": [[0.0, 7.346, 0.0], [-12.261, 0.0, 0.0], [0.0, 0.0, 57.6]], "symbols": "K S S K S S K S S K K S S K S S K S S K K S S K S S K S S K K S S K S S K S S K K S S K S S K S S K K S S K S S K S S K K S S K S S K S S K K S S K S S K S S K Sc O O Si Si O O O O O Sc Sc O O Si Si O O O O O Sc Sc O O Si Si O O O O O Sc Sc O O Si Si O O O O O Sc Sc O O Si Si O O O O O Sc Sc O O Si Si O O O O O Sc Sc O O Si Si O O O O O Sc Sc O O Si Si O O O O O Sc Sc O O Si Si O O O O O Sc Sc O O Si Si O O O O O Sc Sc O O Si Si O O O O O Sc Sc O O Si Si O O O O O Sc Sc O O Si Si O O O O O Sc Sc O O Si Si O O O O O Sc Sc O O Si Si O O O O O Sc", "substrate_atoms": 80, "positions_from_the_learned_potential_A": [[-0.76, 0.17, 6.95], [-3.81, 0.84, 6.85], [-4.85, 2.2, 8.02], [-4.13, 5.57, 8.7], [-1.05, 4.87, 8.83], [-5.5, 1.19, 9.73], [-2.42, 2.01, 9.85], [-1.61, 6.03, 10.48], [-2.97, 4.86, 11.56], [-6.04, 3.68, 11.79], [-4.86, 0.01, 12.65], [-1.76, 1.19, 12.86], [-3.11, 2.36, 13.93], [-2.31, 5.72, 14.53], [-5.35, 4.86, 14.74], [-3.74, 1.19, 15.54], [-0.65, 2.04, 15.75], [-5.97, 6.04, 16.34], [-1.19, 4.86, 17.42], [-4.23, 3.68, 17.63], [-3.04, 0.01, 18.5], [-6.08, 1.19, 18.72], [-1.3, 2.36, 19.79], [-0.49, 5.72, 20.38], [-3.53, 4.86, 20.59], [-1.92, 1.19, 21.39], [-4.96, 2.04, 21.61], [-4.15, 6.04, 22.2], [-5.5, 4.86, 23.27], [-2.41, 3.68, 23.49], [-1.0, 0.36, 24.6], [-4.03, 1.06, 24.49], [-5.29, 2.13, 25.75], [-4.33, 5.63, 26.2], [-1.35, 4.98, 26.05], [-11.83, 0.67, 28.5], [-3.04, 0.52, 29.32], [-1.66, 5.13, 28.07], [-3.17, 3.79, 28.6], [-11.14, 4.77, 29.76], [-6.89, 0.17, 6.95], [-9.94, 0.84, 6.85], [-10.98, 2.2, 8.02], [-10.27, 5.57, 8.7], [-7.18, 4.87, 8.83], [-11.63, 1.19, 9.73], [-8.55, 2.01, 9.85], [-7.74, 6.03, 10.48], [-9.1, 4.86, 11.56], [-12.17, 3.68, 11.79], [-10.99, 0.01, 12.65], [-7.9, 1.19, 12.86], [-9.24, 2.36, 13.93], [-8.44, 5.72, 14.53], [-11.48, 4.86, 14.74], [-9.87, 1.19, 15.54], [-6.78, 2.04, 15.75], [-12.1, 6.04, 16.34], [-7.32, 4.86, 17.42], [-10.36, 3.68, 17.63], [-9.17, 0.01, 18.5], [-12.21, 1.19, 18.72], [-7.43, 2.36, 19.79], [-6.62, 5.72, 20.38], [-9.66, 4.86, 20.59], [-8.05, 1.19, 21.39], [-11.09, 2.04, 21.61], [-10.28, 6.04, 22.2], [-11.63, 4.86, 23.27], [-8.54, 3.68, 23.49], [-7.18, 0.14, 24.36], [-10.37, 1.26, 25.43], [-11.63, 2.04, 26.91], [-10.62, 5.58, 26.31], [-8.17, 3.8, 26.41], [-5.63, 0.95, 27.42], [-8.87, 1.53, 28.31], [-7.37, 5.62, 26.94], [-8.3, 5.92, 28.8], [-6.24, 3.53, 28.91], [-7.4, 6.55, 50.63], [-9.33, 6.11, 50.75], [-9.55, 2.1, 50.75], [-8.7, 1.96, 49.39], [-10.19, 6.24, 49.39], [-11.49, 5.33, 49.49], [-8.01, 0.46, 49.2], [-10.86, 0.4, 49.2], [-9.51, 2.42, 48.03], [-9.37, 5.78, 48.03], [-7.4, 6.55, 47.61], [-9.44, 4.1, 46.77], [-7.3, 0.91, 46.44], [-11.58, 7.29, 46.44], [-10.74, 6.84, 45.12], [-8.14, 1.36, 45.11], [-9.45, 0.44, 45.12], [-10.14, 5.32, 45.12], [-8.74, 2.89, 45.11], [-11.57, 7.28, 43.77], [-7.32, 0.92, 43.77], [-9.44, 4.1, 43.49], [-7.4, 6.55, 42.55], [-9.36, 5.81, 42.27], [-9.52, 2.39, 42.27], [-8.7, 1.94, 40.93], [-10.19, 6.26, 40.93], [-11.49, 5.33, 40.93], [-8.09, 0.42, 40.93], [-10.79, 0.44, 40.93], [-9.52, 2.39, 39.58], [-9.36, 5.82, 39.58], [-7.4, 6.55, 39.3], [-9.44, 4.1, 38.36], [-7.32, 0.92, 38.08], [-11.57, 7.28, 38.08], [-10.74, 6.84, 36.74], [-8.14, 1.36, 36.74], [-9.45, 0.44, 36.74], [-10.14, 5.32, 36.74], [-8.74, 2.89, 36.74], [-11.58, 7.29, 35.4], [-7.31, 0.93, 35.4], [-9.43, 4.1, 35.11], [-7.38, 6.56, 34.24], [-9.34, 5.85, 33.94], [-9.51, 2.47, 33.75], [-8.72, 1.98, 32.39], [-10.19, 6.23, 32.6], [-11.42, 5.22, 32.58], [-8.03, 0.48, 32.58], [-10.91, 0.36, 32.65], [-9.61, 2.1, 31.02], [-9.4, 6.02, 31.22], [-7.4, 6.51, 31.15], [-11.48, 1.65, 50.63], [-1.16, 1.21, 50.75], [-1.38, 4.55, 50.75], [-0.52, 4.41, 49.39], [-2.01, 1.34, 49.39], [-3.31, 0.43, 49.49], [-12.1, 2.91, 49.2], [-2.69, 2.85, 49.2], [-1.34, 4.87, 48.03], [-1.2, 0.88, 48.03], [-11.48, 1.65, 47.61], [-1.27, 6.55, 46.77], [-11.39, 3.36, 46.44], [-3.41, 2.39, 46.44], [-2.57, 1.94, 45.12], [-12.23, 3.81, 45.11], [-1.27, 2.88, 45.12], [-1.96, 0.42, 45.12], [-0.57, 5.34, 45.11], [-3.39, 2.39, 43.77], [-11.41, 3.37, 43.77], [-1.27, 6.55, 43.49], [-11.48, 1.65, 42.55], [-1.19, 0.92, 42.27], [-1.35, 4.84, 42.27], [-0.53, 4.39, 40.93], [-2.01, 1.36, 40.93], [-3.32, 0.44, 40.93], [-12.18, 2.87, 40.93], [-2.61, 2.89, 40.93], [-1.35, 4.84, 39.58], [-1.19, 0.92, 39.58], [-11.48, 1.65, 39.3], [-1.27, 6.55, 38.36], [-11.4, 3.36, 38.08], [-3.39, 2.39, 38.08], [-2.57, 1.94, 36.74], [-12.23, 3.81, 36.74], [-1.27, 2.88, 36.74], [-1.96, 0.42, 36.74], [-0.57, 5.34, 36.74], [-3.41, 2.39, 35.4], [-11.39, 3.35, 35.4], [-1.27, 6.54, 35.12], [-11.49, 1.66, 34.21], [-1.24, 0.87, 33.86], [-1.33, 4.81, 33.92], [-0.51, 4.35, 32.57], [-2.04, 1.36, 32.52], [-3.4, 0.52, 32.34], [-12.13, 2.82, 32.59], [-2.64, 2.9, 32.65], [-1.26, 4.66, 31.18], [-1.25, 1.13, 31.14], [-11.55, 1.46, 31.09], [-3.31, 4.1, 50.63], [-5.25, 3.66, 50.75], [-5.46, 6.99, 50.75], [-4.61, 6.86, 49.39], [-6.1, 3.79, 49.39], [-7.4, 2.88, 49.49], [-3.93, 5.36, 49.2], [-6.78, 5.3, 49.2], [-5.42, 7.32, 48.03], [-5.28, 3.33, 48.03], [-3.31, 4.1, 47.61], [-5.35, 1.65, 46.77], [-3.22, 5.81, 46.44], [-7.49, 4.84, 46.44], [-6.66, 4.39, 45.12], [-4.06, 6.26, 45.11], [-5.36, 5.33, 45.12], [-6.05, 2.87, 45.12], [-4.66, 0.44, 45.11], [-7.48, 4.84, 43.77], [-3.23, 5.82, 43.77], [-5.35, 1.65, 43.49], [-3.31, 4.1, 42.55], [-5.27, 3.36, 42.27], [-5.44, 7.28, 42.27], [-4.61, 6.84, 40.93], [-6.1, 3.81, 40.93], [-7.4, 2.88, 40.93], [-4.01, 5.32, 40.93], [-6.7, 5.34, 40.93], [-5.44, 7.28, 39.58], [-5.28, 3.37, 39.58], [-3.31, 4.1, 39.3], [-5.35, 1.65, 38.36], [-3.23, 5.81, 38.08], [-7.48, 4.84, 38.08], [-6.66, 4.39, 36.74], [-4.06, 6.26, 36.74], [-5.36, 5.33, 36.74], [-6.05, 2.87, 36.74], [-4.66, 0.44, 36.74], [-7.48, 4.83, 35.4], [-3.23, 5.82, 35.4], [-5.35, 1.65, 35.11], [-3.33, 4.11, 34.24], [-5.33, 3.31, 33.84], [-5.44, 7.33, 33.82], [-4.63, 6.86, 32.47], [-6.11, 3.78, 32.47], [-7.42, 2.9, 32.18], [-3.89, 5.39, 32.64], [-6.77, 5.29, 32.64], [-5.44, 6.98, 31.07], [-5.18, 3.63, 31.16], [-3.22, 4.14, 31.15]], "relaxed_positions_A": [[-0.76, 0.17, 6.95], [-3.81, 0.84, 6.85], [-4.85, 2.2, 8.02], [-4.13, 5.57, 8.7], [-1.05, 4.87, 8.83], [-5.5, 1.19, 9.73], [-2.42, 2.01, 9.85], [-1.61, 6.03, 10.48], [-2.97, 4.86, 11.56], [-6.04, 3.68, 11.79], [-4.86, 0.01, 12.65], [-1.76, 1.19, 12.86], [-3.11, 2.36, 13.93], [-2.31, 5.72, 14.53], [-5.35, 4.86, 14.74], [-3.74, 1.19, 15.54], [-0.65, 2.04, 15.75], [-5.97, 6.04, 16.34], [-1.19, 4.86, 17.42], [-4.23, 3.68, 17.63], [-3.04, 0.01, 18.5], [-6.08, 1.19, 18.72], [-1.3, 2.36, 19.79], [-0.49, 5.72, 20.38], [-3.53, 4.86, 20.59], [-1.92, 1.19, 21.39], [-4.96, 2.04, 21.61], [-4.15, 6.04, 22.2], [-5.5, 4.86, 23.27], [-2.41, 3.68, 23.49], [-0.94, 0.31, 24.53], [-3.97, 1.07, 24.49], [-5.22, 2.15, 25.76], [-4.31, 5.62, 26.14], [-1.3, 4.96, 26.04], [-11.86, 0.69, 28.51], [-3.04, 0.55, 29.29], [-1.66, 5.18, 28.05], [-3.15, 3.81, 28.6], [-11.16, 4.76, 29.73], [-6.89, 0.17, 6.95], [-9.94, 0.84, 6.85], [-10.98, 2.2, 8.02], [-10.27, 5.57, 8.7], [-7.18, 4.87, 8.83], [-11.63, 1.19, 9.73], [-8.55, 2.01, 9.85], [-7.74, 6.03, 10.48], [-9.1, 4.86, 11.56], [-12.17, 3.68, 11.79], [-10.99, 0.01, 12.65], [-7.9, 1.19, 12.86], [-9.24, 2.36, 13.93], [-8.44, 5.72, 14.53], [-11.48, 4.86, 14.74], [-9.87, 1.19, 15.54], [-6.78, 2.04, 15.75], [-12.1, 6.04, 16.34], [-7.32, 4.86, 17.42], [-10.36, 3.68, 17.63], [-9.17, 0.01, 18.5], [-12.21, 1.19, 18.72], [-7.43, 2.36, 19.79], [-6.62, 5.72, 20.38], [-9.66, 4.86, 20.59], [-8.05, 1.19, 21.39], [-11.09, 2.04, 21.61], [-10.28, 6.04, 22.2], [-11.63, 4.86, 23.27], [-8.54, 3.68, 23.49], [-7.12, 0.19, 24.44], [-10.31, 1.25, 25.46], [-11.61, 2.04, 26.89], [-10.6, 5.59, 26.29], [-8.2, 3.75, 26.4], [-5.63, 0.9, 27.39], [-8.85, 1.51, 28.34], [-7.37, 5.56, 26.94], [-8.31, 5.88, 28.78], [-6.2, 3.5, 28.86], [-7.4, 6.54, 50.64], [-9.34, 6.1, 50.75], [-9.55, 2.08, 50.75], [-8.7, 1.95, 49.39], [-10.19, 6.23, 49.39], [-11.49, 5.31, 49.49], [-8.02, 0.45, 49.2], [-10.87, 0.38, 49.2], [-9.51, 2.41, 48.03], [-9.37, 5.77, 48.03], [-7.4, 6.53, 47.61], [-9.44, 4.09, 46.77], [-7.31, 0.9, 46.44], [-11.58, 7.27, 46.45], [-10.75, 6.83, 45.12], [-8.15, 1.35, 45.12], [-9.45, 0.42, 45.12], [-10.14, 5.3, 45.12], [-8.74, 2.88, 45.12], [-11.57, 7.27, 43.78], [-7.32, 0.9, 43.77], [-9.44, 4.09, 43.49], [-7.4, 6.54, 42.56], [-9.36, 5.8, 42.27], [-9.53, 2.37, 42.27], [-8.7, 1.93, 40.93], [-10.19, 6.25, 40.93], [-11.49, 5.32, 40.93], [-8.1, 0.4, 40.93], [-10.79, 0.43, 40.93], [-9.53, 2.37, 39.59], [-9.37, 5.8, 39.59], [-7.4, 6.53, 39.3], [-9.44, 4.09, 38.37], [-7.32, 0.9, 38.08], [-11.57, 7.27, 38.08], [-10.75, 6.83, 36.74], [-8.15, 1.35, 36.74], [-9.45, 0.42, 36.74], [-10.14, 5.3, 36.74], [-8.74, 2.88, 36.74], [-11.58, 7.28, 35.41], [-7.31, 0.91, 35.41], [-9.44, 4.09, 35.1], [-7.39, 6.55, 34.23], [-9.35, 5.85, 33.96], [-9.51, 2.45, 33.76], [-8.72, 1.96, 32.4], [-10.19, 6.22, 32.61], [-11.41, 5.18, 32.62], [-8.05, 0.46, 32.59], [-10.92, 0.34, 32.65], [-9.62, 2.09, 31.04], [-9.4, 5.99, 31.24], [-7.4, 6.49, 31.13], [-11.49, 1.64, 50.64], [-1.16, 1.2, 50.75], [-1.38, 4.53, 50.75], [-0.53, 4.4, 49.39], [-2.01, 1.33, 49.39], [-3.31, 0.42, 49.49], [-12.1, 2.9, 49.2], [-2.69, 2.83, 49.2], [-1.34, 4.86, 48.03], [-1.2, 0.87, 48.03], [-11.48, 1.64, 47.61], [-1.27, 6.54, 46.77], [-11.39, 3.35, 46.44], [-3.41, 2.38, 46.45], [-2.57, 1.93, 45.12], [-12.23, 3.8, 45.12], [-1.28, 2.87, 45.12], [-1.96, 0.4, 45.12], [-0.57, 5.33, 45.12], [-3.4, 2.37, 43.78], [-11.41, 3.35, 43.77], [-1.27, 6.53, 43.49], [-11.49, 1.64, 42.56], [-1.19, 0.9, 42.27], [-1.35, 4.82, 42.27], [-0.53, 4.38, 40.93], [-2.02, 1.35, 40.93], [-3.32, 0.42, 40.93], [-12.18, 2.85, 40.93], [-2.61, 2.88, 40.93], [-1.35, 4.82, 39.59], [-1.19, 0.9, 39.59], [-11.49, 1.64, 39.3], [-1.27, 6.54, 38.37], [-11.41, 3.35, 38.08], [-3.4, 2.37, 38.08], [-2.57, 1.93, 36.74], [-12.23, 3.8, 36.74], [-1.28, 2.87, 36.74], [-1.96, 0.4, 36.74], [-0.57, 5.33, 36.74], [-3.41, 2.38, 35.41], [-11.39, 3.34, 35.41], [-1.27, 6.53, 35.11], [-11.49, 1.64, 34.21], [-1.25, 0.87, 33.88], [-1.33, 4.79, 33.93], [-0.51, 4.33, 32.59], [-2.05, 1.36, 32.53], [-3.42, 0.54, 32.38], [-12.14, 2.8, 32.58], [-2.63, 2.9, 32.64], [-1.26, 4.68, 31.2], [-1.25, 1.08, 31.16], [-11.56, 1.45, 31.08], [-3.31, 4.09, 50.64], [-5.25, 3.65, 50.75], [-5.46, 6.98, 50.75], [-4.61, 6.85, 49.39], [-6.1, 3.78, 49.39], [-7.4, 2.87, 49.49], [-3.93, 5.34, 49.2], [-6.78, 5.28, 49.2], [-5.43, 7.31, 48.03], [-5.29, 3.32, 48.03], [-3.31, 4.09, 47.61], [-5.36, 1.64, 46.77], [-3.22, 5.8, 46.44], [-7.5, 4.82, 46.45], [-6.66, 4.38, 45.12], [-4.06, 6.25, 45.12], [-5.36, 5.32, 45.12], [-6.05, 2.85, 45.12], [-4.66, 0.43, 45.12], [-7.48, 4.82, 43.78], [-3.23, 5.8, 43.77], [-5.36, 1.64, 43.49], [-3.31, 4.09, 42.56], [-5.28, 3.35, 42.27], [-5.44, 7.27, 42.27], [-4.61, 6.83, 40.93], [-6.1, 3.8, 40.93], [-7.41, 2.87, 40.93], [-4.01, 5.3, 40.93], [-6.7, 5.33, 40.93], [-5.44, 7.27, 39.59], [-5.28, 3.35, 39.59], [-3.31, 4.09, 39.3], [-5.36, 1.64, 38.37], [-3.23, 5.8, 38.08], [-7.48, 4.82, 38.08], [-6.66, 4.38, 36.74], [-4.06, 6.25, 36.74], [-5.36, 5.32, 36.74], [-6.05, 2.85, 36.74], [-4.66, 0.43, 36.74], [-7.49, 4.82, 35.41], [-3.23, 5.81, 35.41], [-5.36, 1.64, 35.1], [-3.34, 4.1, 34.23], [-5.33, 3.3, 33.84], [-5.45, 7.3, 33.84], [-4.63, 6.85, 32.48], [-6.11, 3.76, 32.47], [-7.41, 2.87, 32.18], [-3.89, 5.4, 32.65], [-6.78, 5.27, 32.64], [-5.46, 6.97, 31.09], [-5.17, 3.62, 31.16], [-3.22, 4.16, 31.13]], "largest_force_eV_per_A": 0.064}, "notes_on_the_results": {"warnings": ["The joined cell has rearranged, moving an atom of K in K₂S₃ by 2.4 Å, and another search could end elsewhere."]}, "run_times": ["structure search with the learned potential PET-MAD and D3 (245 atoms): 1,121 s on 16 vCPUs (AMD EPYC).", "r²SCAN+rVV10 potentials and edges of a bulk crystal in our DFT code, 2 runs (10 to 11 atoms): 5 to 6 s each on 16 vCPUs (AMD EPYC).", "HSE06 band edges of a bulk crystal in our DFT code, 2 runs (10 to 11 atoms): 7 to 12 s each on 16 vCPUs (AMD EPYC).", "r²SCAN+rVV10 relaxation of a slab in our DFT code, 3 runs (80 to 245 atoms): 171 to 1,110 s each on 16 vCPUs (Intel Xeon).", "r²SCAN+rVV10 single point of a slab in our DFT code, 3 runs (80 to 245 atoms): 37 to 471 s each on 16 vCPUs (AMD EPYC, Intel Xeon)."]}